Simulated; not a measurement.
{"formula": "CsRbS2", "space_group": "Pnma", "property": "Bader charges", "method": {"name": "r²SCAN+rVV10, with Bader's analysis of the density", "program": "our DFT code", "known_error": "In our tests on over 100 crystals, our DFT code's and VASP's mean charges of an element differed by 0.01 e in the median, and by about 0.3 e at most, in perchlorates, where our DFT code's match a calculation with all the electrons."}, "notes": ["A Bader charge is not an oxidation state: in a salt it's usually smaller, and in an alloy it also counts how the atoms share the space.", "Our own script averages the atoms' charges, and gives any maximum of the density on a bond between two like atoms of a non-metal or metalloid to those atoms.", "The remaining notes are on the crystal's structure and ground state.", "The gap in r²SCAN+rVV10 is typically 20 to 30% too narrow, by our tests."], "structure": {"cell": {"a": 9.062, "b": 6.254, "c": 10.283}, "sites": [["Cs", "4c", 0.0588, 0.25, 0.1452], ["Rb", "4c", 0.1058, 0.25, 0.6095], ["S", "8d", 0.2384, 0.5802, 0.3802]], "relaxed_in": "r²SCAN+rVV10", "starting_structure": "a guess, made by putting other elements into another crystal's structure, and relaxing or resizing it with learned potentials"}, "values": {"mean_charges_e": {"Cs": 0.78, "Rb": 0.8, "S": -0.79}, "mean_basin_volumes_Å3": {"Cs": 40.2, "Rb": 29.3, "S": 35.3}}, "ground_state": {"method": "r²SCAN+rVV10", "program": "our DFT code", "energy_above_hull_meV_per_atom": 3, "magnetic_order": "none"}, "notes_on_the_results": {"notes": ["The basins leave out 4% of the cell, where the density is under 0.001 electrons per bohr³.", "The remaining notes are on the crystal's structure and ground state.", "An estimate puts this formula's other structure higher. It rests on a stored DFT result in VASP's r²SCAN+rVV10, shifted by a fit to the scale of our DFT code's r²SCAN+rVV10. Only the shift depends on a structure that a learned potential relaxed."]}, "run_times": {"this_property": ["Our DFT code, r²SCAN+rVV10 single point with Bader charges (16 atoms, 72 k-points): 13 s on 16 vCPUs (Intel Xeon)."]}}